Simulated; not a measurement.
{"formula": "Fr2HgSe2", "space_group": "Pbam", "property": "Bader charges", "method": {"name": "r²SCAN+rVV10, with Bader's analysis of the density", "program": "our DFT code", "known_error": "In our tests on over 100 crystals, our DFT code's and VASP's mean charges of an element differed by 0.01 e in the median, and by about 0.3 e at most, in perchlorates, where our DFT code's match a calculation with all the electrons."}, "notes": ["A Bader charge is not an oxidation state: in a salt it's usually smaller, and in an alloy it also counts how the atoms share the space.", "Our own script averages the atoms' charges, and gives any maximum of the density on a bond between two like atoms of a non-metal or metalloid to those atoms.", "The values leave out spin–orbit coupling.", "The remaining notes are on the crystal's structure and ground state.", "Nearly all the compounds of Fr from which the hull is built are copies of like elements' compounds, so a missing competing phase is likelier than usual.", "The gap in r²SCAN+rVV10 is typically 20 to 30% too narrow, by our tests."], "values": {"mean_charges_e": {"Fr": 0.79, "Hg": 0.17, "Se": -0.88}, "mean_basin_volumes_Å3": {"Fr": 44.1, "Hg": 38.6, "Se": 41.4}}, "structure": {"cell": {"a": 8.363, "b": 10.455, "c": 4.794}, "sites": [["Fr", "4g", 0.1006, 0.3252, 0], ["Hg", "2b", 0, 0, 0.5], ["Se", "4h", 0.2293, 0.5846, 0.5]], "relaxed_in": "r²SCAN+rVV10", "starting_structure": "a guess, made by putting other elements into another crystal's structure, with its cell estimated from like compounds, by learned potentials and a fit to DFT's volumes"}, "ground_state": {"method": "r²SCAN+rVV10", "program": "our DFT code", "energy_above_hull_meV_per_atom": 0, "magnetic_order": "none"}, "run_times": {"this_property": ["Our DFT code, r²SCAN+rVV10 single point with Bader charges (10 atoms, 96 k-points): 70 s on 4 vCPUs (Intel Xeon)."]}}